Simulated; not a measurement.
{"material": "R-3m KLaO₂(10-14) on I-42d AgGaTe₂(110)", "family": "junctions of semiconductors and insulators", "design": {"substrate": "AgGaTe2", "film": "KLaO2", "fit": 1}, "method": "One abrupt interface between two stoichiometric slabs in vacuum, at 0 K, with the film strained to the substrate. Indices are on the axes of each space group's standard setting. Each crystal was relaxed beforehand in r²SCAN+rVV10 in VASP. The learned potential PET-MAD ranked its faces and endings, and with D3 chose the arrangement, and but for magnetic metals and some other magnets set the film's thinning and inner displacements and each slab's far face, which DFT holds as they are. r²SCAN+rVV10 in our DFT code (PAW, 480 eV, dipole correction) relaxed up to 6 Å on each side of the interface, and the same atoms of each slab alone, for up to three pairs of endings. The values are those of the pair with the highest work of separation less the cost of its two cuts, which is the potential's less what the bare slabs gain in DFT. Band edges are those of the unstrained bulk crystals in HSE06, plus any spin–orbit shift from r²SCAN in VASP, lined up by the atoms' potentials in each slab's middle, and followed to the interface along any field there.", "check_against_measurements": {"summary": "The valence offsets were compared with published measurements on 103 pairs, whatever face was measured, and the conduction offsets on 40, many of them derived from measured gaps. They were 0.91 and 0.93 eV off (root mean square). Half of the valence offsets were within 0.38 eV, but 19 missed by over 1 eV, and the worst by 3.9 eV. Sorted afterwards, those with a face that is said to be made neutral by a partly filled plane, or with a warning of a field, did no better than predicting no change, and those with a gap of over 6 eV were about 1.2 eV off. The work and the dipole are unchecked. About a fifth of the library was added after this comparison: most of its magnets, ordered alloys and semimetals, every crystal of over 24 atoms, and those with Pr, Nd or a noble gas.", "properties": {"valence offset": {"bar": "missed, with a mean error in a change of 0.92 eV, against a bar of 0.35 and 1.76 for predicting no change", "least_change_taken_as_resolved": "0.95 eV"}, "conduction offset": {"bar": "missed, with a mean error in a change of 0.70 eV, against a bar of 0.35 and 1.42 for predicting no change", "least_change_taken_as_resolved": "0.95 eV"}}}, "known_limit": "Our DFT code often warns that a k-mesh, which is shifted off Γ, lacks the crystal's symmetry. For 107 bulk crystals with that warning, the HSE06 gaps were within 0.1 eV of VASP's. Its effect on the slabs is untested.", "warnings": ["Nothing tests how far the two crystals would react in time, or whether this interface could be grown. Other faces, endings or oxygen contents can give very different values."], "substrate": {"formula": "AgGaTe2", "space_group": "I-42d", "lattice_lengths_A": [6.32, 6.32, 12.068], "face": "(110)", "cells_in_the_ending": 1, "outer_planes_before_relaxing": "AgGaTe₂, AgGaTe₂ at 2.3 Å", "on_the_relaxed_bare_face": "each element's outermost atom lies at a depth of 0.0 Å for Te, 1.2 Å for Ga and 1.2 Å for Ag", "hse06_gap_eV": 1.06, "r2scan_rvv10_gap_without_spin_orbit_coupling_eV": 0.77, "spin_orbit_coupling_included": true, "bare_ionisation_energy_eV": 5.2, "bare_electron_affinity_eV": 4.14}, "film": {"formula": "KLaO2", "space_group": "R-3m", "lattice_lengths_A": [3.703, 3.703, 18.497], "face": "(10-14)", "cells_in_the_ending": 1, "outer_planes_before_relaxing": "KLaO, O at 0.4 Å, KLaO at 2.8 Å", "on_the_relaxed_bare_face": "each element's outermost atom lies at a depth of 0.0 Å for K, 0.1 Å for O and 0.2 Å for La", "note": "The lattice lengths are the unstrained crystal's, and the bare levels the strained film's.", "hse06_gap_eV": 5.13, "r2scan_rvv10_gap_without_spin_orbit_coupling_eV": 4.18, "spin_orbit_coupling_included": true, "bare_ionisation_energy_eV": 4.61, "bare_electron_affinity_eV": -0.52}, "fit": "4 cells of KLaO₂(10-14) on 2 of AgGaTe₂(110), with [1-210] along [1-11], in 107.9 Å² and 192 atoms; the film is strained by +2.1% and −4.9% in the plane and +1.4% along its normal", "values": {"valence_offset_eV": -2.06, "conduction_offset_eV": 2.01, "work_of_separation_J_per_m2": 0.67, "shortest_distance_across_A": 1.84, "interface_dipole_eV": -2.65, "alignment": "straddling (type I), with the lower conduction edge in AgGaTe₂ and the higher valence edge in AgGaTe₂"}, "standard_errors": {}, "definitions": {"valence_offset_eV": "The film's valence edge less the substrate's.", "conduction_offset_eV": "The film's conduction edge less the substrate's.", "work_of_separation_J_per_m2": "The energy to part the interface into two relaxed slabs, with the film still strained.", "shortest_distance_across_A": "The shortest distance between an atom of the substrate and one of the film.", "interface_dipole_eV": "How far joining raises the film's levels against the substrate's, from where a common vacuum level puts them."}, "search": ["the learned potential PET-MAD, with D3's dispersion, relaxed 32 placings, and has a work of separation of 0.70 J/m² for this one", "AgGaTe₂ ends, before relaxing and in one cell of its face, in AgGaTe₂, AgGaTe₂ at 2.3 Å", "KLaO₂ ends, before relaxing and in one cell of its face, in KLaO, O at 0.4 Å, KLaO at 2.8 Å"], "other_endings": [], "bonding": "shortest distance across 1.84 Å (O–Ga, the film's atom first); contacts within 1.17 times their covalent radii and 0.7 Å of both atoms' shortest: O–Ga 1.9 per nm² at 1.84 Å, K–Te 5.6 per nm² at 3.29–3.87 Å, La–Te 4.6 per nm² at 3.44–3.73 Å, K–Ag 0.9 per nm² at 3.73 Å, La–Ag 1.9 per nm² at 3.87–4.06 Å", "structure": {"cell_A": [[7.508, 0.0, 0.0], [3.13, 14.364, 0.0], [0.0, 0.0, 53.76]], "symbols": "Te Ag Ga Te Te Ag Ga Te Te Ag Ga Te Te Ag Ga Te Te Ag Ga Te Te Ag Ga Te Te Ag Ga Te Te Ag Ga Te Te Ag Ga Te Te Ag Ga Te Te Ag Ga Te Te Ag Ga Te Te Ag Ga Te Te Ag Ga Te Te Ag Ga Te Te Ag Ga Te Te Ag Ga Te Te Ag Ga Te Te Ag Ga Te Te Ag Ga Te O K La O O K La O O K La O O K La O O K La O O K La O O K La O O K La O O K La O O K La O O K La O O K La O O K La O O K La O O K La O O K La O O K La O O K La O O K La O O K La O O K La O O K La O O K La O O K La O O K La O O K La O O K La O O K La O", "substrate_atoms": 80, "positions_from_the_learned_potential_A": [[6.35, 6.2, 6.97], [3.17, 0.16, 8.2], [6.06, 3.99, 8.12], [3.78, 2.85, 7.58], [7.63, 2.63, 9.69], [3.36, 14.11, 9.53], [2.58, 3.6, 9.79], [2.8, 6.22, 9.89], [3.82, 2.63, 11.92], [6.41, 3.59, 12.0], [3.75, 0.0, 12.0], [6.58, 6.35, 12.08], [2.82, 6.35, 14.15], [2.66, 3.59, 14.23], [7.51, 0.0, 14.23], [7.58, 2.63, 14.31], [6.48, 6.22, 16.39], [3.75, -0.0, 16.47], [6.41, 3.59, 16.47], [3.92, 2.76, 16.54], [7.67, 2.76, 18.62], [0.0, 0.0, 18.7], [2.66, 3.59, 18.7], [2.73, 6.22, 18.78], [3.82, 2.63, 20.86], [6.41, 3.59, 20.93], [3.75, 0.0, 20.93], [6.58, 6.35, 21.01], [2.85, 6.3, 23.07], [2.64, 3.52, 23.24], [3.14, 14.35, 23.17], [7.51, 2.62, 23.26], [6.51, 6.26, 25.3], [1.73, 7.1, 25.44], [6.17, 3.65, 25.28], [3.73, 2.77, 25.71], [7.41, 2.86, 27.43], [7.02, 0.19, 26.95], [2.38, 3.64, 27.92], [2.42, 6.27, 27.96], [4.16, 13.38, 6.97], [8.49, 7.34, 8.2], [3.88, 11.17, 8.12], [9.1, 10.04, 7.58], [5.44, 9.81, 9.69], [5.55, 6.93, 9.53], [7.9, 10.78, 9.79], [8.12, 13.4, 9.89], [9.14, 9.81, 11.92], [4.22, 10.77, 12.0], [9.07, 7.18, 12.0], [4.39, 13.53, 12.08], [8.14, 13.53, 14.15], [7.98, 10.77, 14.23], [5.32, 7.18, 14.23], [5.39, 9.81, 14.31], [4.29, 13.4, 16.39], [1.56, 7.18, 16.47], [4.22, 10.77, 16.47], [9.24, 9.94, 16.54], [5.48, 9.94, 18.62], [5.32, 7.18, 18.7], [7.98, 10.77, 18.7], [8.05, 13.4, 18.78], [9.14, 9.81, 20.86], [4.22, 10.77, 20.93], [9.07, 7.18, 20.93], [4.39, 13.53, 21.01], [8.17, 13.48, 23.07], [8.07, 10.71, 23.28], [5.32, 7.19, 23.15], [5.44, 9.81, 23.22], [4.42, 13.38, 25.27], [3.94, 0.02, 25.39], [4.3, 10.74, 25.38], [9.31, 9.9, 25.62], [5.51, 10.03, 27.63], [4.73, 7.38, 27.06], [8.26, 10.8, 27.89], [7.89, 13.39, 27.82], [1.77, 4.1, 46.65], [3.82, 2.01, 46.79], [7.06, 12.7, 46.57], [5.16, 14.34, 46.37], [3.3, 12.96, 44.24], [1.85, 3.73, 43.94], [2.01, 0.18, 44.0], [3.86, 1.69, 43.71], [2.0, 0.3, 41.52], [7.13, 12.62, 41.29], [3.84, 1.85, 41.29], [1.92, 3.41, 41.06], [7.56, 2.05, 38.85], [2.04, 0.01, 38.62], [1.89, 3.6, 38.62], [3.72, 5.16, 38.39], [1.85, 3.8, 36.17], [3.84, 1.76, 35.95], [7.13, 12.54, 35.94], [5.21, 14.09, 35.71], [3.35, 12.68, 33.57], [1.94, 3.46, 33.32], [5.23, 14.2, 33.2], [3.95, 1.37, 32.85], [2.08, 0.04, 30.86], [3.45, 12.37, 29.75], [7.7, 1.56, 30.57], [2.44, 2.96, 29.65], [5.52, 4.1, 46.65], [7.58, 2.01, 46.79], [3.31, 12.7, 46.57], [8.91, 14.34, 46.37], [7.05, 12.96, 44.24], [5.61, 3.73, 43.94], [5.77, 0.18, 44.0], [7.61, 1.69, 43.71], [5.76, 0.3, 41.52], [3.37, 12.62, 41.29], [7.59, 1.85, 41.29], [5.68, 3.41, 41.06], [3.81, 2.05, 38.85], [5.8, 0.01, 38.62], [5.64, 3.6, 38.62], [7.48, 5.16, 38.39], [5.61, 3.8, 36.17], [7.6, 1.76, 35.95], [3.38, 12.54, 35.94], [8.97, 14.09, 35.71], [7.16, 12.66, 33.5], [5.71, 3.41, 33.26], [9.01, 14.22, 33.24], [7.77, 1.45, 32.94], [9.17, 14.35, 30.91], [6.91, 12.22, 30.71], [4.12, 1.38, 30.42], [5.82, 2.93, 30.68], [5.21, 11.28, 46.65], [7.27, 9.19, 46.79], [7.38, 5.52, 46.57], [5.47, 7.16, 46.37], [3.61, 5.78, 44.24], [5.29, 10.91, 43.94], [5.46, 7.36, 44.0], [7.3, 8.88, 43.71], [5.45, 7.48, 41.52], [7.44, 5.44, 41.29], [7.28, 9.04, 41.29], [5.36, 10.59, 41.06], [3.49, 9.23, 38.85], [5.49, 7.19, 38.62], [5.33, 10.79, 38.62], [7.17, 12.34, 38.39], [5.29, 10.98, 36.17], [7.29, 8.94, 35.95], [7.44, 5.35, 35.94], [5.52, 6.91, 35.71], [3.67, 5.48, 33.5], [5.26, 10.61, 33.32], [5.48, 7.05, 33.25], [7.3, 8.64, 32.96], [5.44, 7.16, 30.82], [3.93, 4.96, 30.66], [3.61, 8.65, 30.44], [5.3, 10.12, 30.8], [8.96, 11.28, 46.65], [3.51, 9.19, 46.79], [3.62, 5.52, 46.57], [1.71, 7.16, 46.37], [7.36, 5.78, 44.24], [9.05, 10.91, 43.94], [1.7, 7.36, 44.0], [3.54, 8.88, 43.71], [1.69, 7.48, 41.52], [3.68, 5.44, 41.29], [3.53, 9.04, 41.29], [9.12, 10.59, 41.06], [7.25, 9.23, 38.85], [1.73, 7.19, 38.62], [9.08, 10.79, 38.62], [3.41, 12.34, 38.39], [9.05, 10.98, 36.17], [3.53, 8.94, 35.95], [3.69, 5.35, 35.94], [1.77, 6.91, 35.71], [7.39, 5.5, 33.54], [9.12, 10.64, 33.29], [1.72, 7.06, 33.23], [3.57, 8.56, 32.9], [9.12, 7.41, 30.98], [7.29, 5.22, 30.05], [7.2, 8.73, 30.57], [8.88, 10.23, 29.53]], "relaxed_positions_A": [[6.35, 6.2, 6.97], [3.17, 0.16, 8.2], [6.06, 3.99, 8.12], [3.78, 2.85, 7.58], [7.63, 2.63, 9.69], [3.36, 14.11, 9.53], [2.58, 3.6, 9.79], [2.8, 6.22, 9.89], [3.82, 2.63, 11.92], [6.41, 3.59, 12.0], [3.75, 0.0, 12.0], [6.58, 6.35, 12.08], [2.82, 6.35, 14.15], [2.66, 3.59, 14.23], [7.51, 0.0, 14.23], [7.58, 2.63, 14.31], [6.48, 6.22, 16.39], [3.75, 0.0, 16.47], [6.41, 3.59, 16.47], [3.92, 2.76, 16.54], [7.67, 2.76, 18.62], [0.0, 0.0, 18.7], [2.66, 3.59, 18.7], [2.73, 6.22, 18.78], [3.82, 2.63, 20.86], [6.41, 3.59, 20.93], [3.75, 0.0, 20.93], [6.58, 6.35, 21.01], [2.85, 6.29, 23.05], [2.61, 3.5, 23.23], [3.14, 14.34, 23.17], [7.49, 2.61, 23.25], [6.52, 6.24, 25.28], [1.74, 7.12, 25.4], [6.16, 3.62, 25.29], [3.71, 2.77, 25.69], [7.4, 2.82, 27.44], [6.99, 0.15, 26.89], [2.35, 3.64, 27.91], [2.42, 6.26, 27.91], [4.16, 13.38, 6.97], [8.49, 7.34, 8.2], [3.88, 11.17, 8.12], [9.1, 10.04, 7.58], [5.44, 9.81, 9.69], [5.55, 6.93, 9.53], [7.9, 10.78, 9.79], [8.12, 13.4, 9.89], [9.14, 9.81, 11.92], [4.22, 10.77, 12.0], [9.07, 7.18, 12.0], [4.39, 13.53, 12.08], [8.14, 13.53, 14.15], [7.98, 10.77, 14.23], [5.32, 7.18, 14.23], [5.39, 9.81, 14.31], [4.29, 13.4, 16.39], [1.56, 7.18, 16.47], [4.22, 10.77, 16.47], [9.24, 9.94, 16.54], [5.48, 9.94, 18.62], [5.32, 7.18, 18.7], [7.98, 10.77, 18.7], [8.05, 13.4, 18.78], [9.14, 9.81, 20.86], [4.22, 10.77, 20.93], [9.07, 7.18, 20.93], [4.39, 13.53, 21.01], [8.17, 13.47, 23.05], [8.05, 10.69, 23.28], [5.32, 7.19, 23.15], [5.43, 9.81, 23.22], [4.43, 13.38, 25.26], [3.95, 0.04, 25.36], [4.3, 10.72, 25.39], [9.31, 9.91, 25.63], [5.52, 10.0, 27.6], [4.75, 7.36, 27.05], [8.25, 10.82, 27.89], [7.86, 13.41, 27.8], [1.77, 4.09, 46.7], [3.83, 2.0, 46.84], [7.06, 12.69, 46.62], [5.16, 14.33, 46.42], [3.3, 12.95, 44.29], [1.85, 3.72, 43.99], [2.01, 0.17, 44.05], [3.86, 1.69, 43.76], [2.01, 0.29, 41.57], [7.13, 12.62, 41.34], [3.84, 1.85, 41.34], [1.92, 3.4, 41.11], [7.56, 2.04, 38.9], [2.04, 0.0, 38.67], [1.89, 3.6, 38.67], [3.72, 5.15, 38.44], [1.85, 3.79, 36.22], [3.85, 1.75, 36.0], [7.13, 12.53, 35.99], [5.21, 14.08, 35.76], [3.34, 12.68, 33.6], [1.95, 3.46, 33.39], [5.23, 14.2, 33.25], [3.93, 1.39, 32.88], [2.07, 0.05, 30.9], [3.46, 12.39, 29.84], [7.71, 1.57, 30.63], [2.44, 2.98, 29.63], [5.52, 4.09, 46.7], [7.58, 2.0, 46.84], [3.31, 12.69, 46.62], [8.91, 14.33, 46.42], [7.05, 12.95, 44.29], [5.61, 3.72, 43.99], [5.77, 0.17, 44.05], [7.61, 1.69, 43.76], [5.76, 0.29, 41.57], [3.37, 12.62, 41.34], [7.6, 1.85, 41.34], [5.68, 3.4, 41.11], [3.81, 2.04, 38.9], [5.8, 0.0, 38.67], [5.64, 3.6, 38.67], [7.48, 5.15, 38.44], [5.61, 3.79, 36.22], [7.6, 1.75, 36.0], [3.38, 12.53, 35.99], [8.97, 14.08, 35.76], [7.17, 12.67, 33.54], [5.71, 3.42, 33.31], [9.01, 14.23, 33.3], [7.78, 1.46, 32.99], [9.17, 14.36, 30.94], [6.94, 12.25, 30.74], [4.11, 1.4, 30.48], [5.82, 2.96, 30.74], [5.21, 11.28, 46.7], [7.27, 9.18, 46.84], [7.38, 5.51, 46.62], [5.47, 7.15, 46.42], [3.61, 5.77, 44.29], [5.3, 10.91, 43.99], [5.46, 7.35, 44.05], [7.3, 8.87, 43.76], [5.45, 7.47, 41.57], [7.44, 5.43, 41.34], [7.28, 9.03, 41.34], [5.37, 10.58, 41.11], [3.49, 9.22, 38.9], [5.49, 7.18, 38.67], [5.33, 10.78, 38.67], [7.17, 12.33, 38.44], [5.3, 10.97, 36.22], [7.29, 8.93, 36.0], [7.44, 5.35, 35.99], [5.53, 6.9, 35.76], [3.66, 5.49, 33.54], [5.27, 10.61, 33.37], [5.48, 7.05, 33.3], [7.31, 8.66, 33.0], [5.43, 7.19, 30.84], [3.92, 4.98, 30.67], [3.6, 8.67, 30.51], [5.3, 10.16, 30.85], [8.96, 11.28, 46.7], [3.51, 9.18, 46.84], [3.62, 5.51, 46.62], [1.72, 7.15, 46.42], [7.36, 5.77, 44.29], [9.05, 10.91, 43.99], [1.7, 7.35, 44.05], [3.55, 8.87, 43.76], [1.69, 7.47, 41.57], [3.69, 5.43, 41.34], [3.53, 9.03, 41.34], [9.12, 10.58, 41.11], [7.25, 9.22, 38.9], [1.73, 7.18, 38.67], [9.08, 10.78, 38.67], [3.41, 12.33, 38.44], [9.05, 10.97, 36.22], [3.53, 8.93, 36.0], [3.69, 5.35, 35.99], [1.77, 6.9, 35.76], [7.38, 5.51, 33.57], [9.13, 10.65, 33.36], [1.72, 7.06, 33.27], [3.56, 8.58, 32.93], [9.11, 7.4, 31.0], [7.28, 5.25, 30.07], [7.2, 8.76, 30.64], [8.86, 10.27, 29.53]], "largest_force_eV_per_A": 0.044}, "run_times": ["structure search with the learned potential PET-MAD and D3 (192 atoms): 280 s on 16 vCPUs (AMD EPYC).", "r²SCAN+rVV10 potentials and edges of a bulk crystal in our DFT code, 2 runs (4 to 8 atoms): 4 to 8 s each on 16 vCPUs (AMD EPYC).", "HSE06 band edges of a bulk crystal in our DFT code, 2 runs (4 to 8 atoms): 6 to 13 s each on 16 vCPUs (AMD EPYC).", "r²SCAN+rVV10 relaxation of a slab in our DFT code, 3 runs (80 to 192 atoms): 79 to 2,979 s each on 16 vCPUs (AMD EPYC, Intel Xeon).", "r²SCAN+rVV10 single point of a slab in our DFT code, 3 runs (80 to 192 atoms): 62 to 875 s each on 16 vCPUs (AMD EPYC)."]}